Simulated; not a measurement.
{"material": "P6₃/mmc AuSn(10-10) on P2₁/c La₂SiO₅(010)", "family": "metals on semiconductors and insulators", "design": {"substrate": "La2SiO5", "film": "AuSn", "fit": 1}, "method": "One abrupt interface between two stoichiometric slabs in vacuum, at 0 K, with the film strained to the substrate. Indices are on the axes of each space group's standard setting. Each crystal was relaxed beforehand in r²SCAN+rVV10 in VASP. The learned potential PET-MAD ranked its faces and endings, and with D3 chose the arrangement, and but for magnetic metals and some other magnets set the film's thinning and inner displacements and each slab's far face, which DFT holds as they are. r²SCAN+rVV10 in our DFT code (PAW, 480 eV, dipole correction) relaxed up to 6 Å on each side of the interface, and the same atoms of each slab alone, for up to three pairs of endings. The values are those of the pair with the highest work of separation less the cost of its two cuts, which is the potential's less what the bare slabs gain in DFT. Band edges are those of the unstrained bulk crystals in HSE06, plus any spin–orbit shift from r²SCAN in VASP, lined up by the atoms' potentials in each slab's middle, and followed to the interface along any field there.", "check_against_measurements": {"summary": "The barriers were compared with published measurements on 249 pairs, whatever face was measured and with a pair's two barriers related by its measured gap, and were 0.45 eV off for electrons and 0.53 for holes (root mean square), with the largest misses on wide gaps. Their differences between two substrates under one metal beat predicting none, though for electrons only narrowly without the gaps of over 5 eV, but those between two metals on one substrate didn't: they were 0.44 eV off against 0.38, though 70% of those measured at 0.2 eV or more had the right sign. The works were compared with those of 62 pairs, mostly from liquid drops on ceramics or glass and then raised by 28% (the median by which the solid metals' calculated surface energies exceed their liquids' measured surface tensions), and were 0.76 J/m² too high on average, most of all on nitrides, SiC and diamond, and their differences were worse than predicting none (1.04 against 0.54 J/m²). The dipole is unchecked. Where two metals' barriers were calculated to differ by 0.65 eV or more, the measured difference was typically a third of that, so a ranking of metals is the calculation's, and may not hold in real contacts. The 25 electron barriers that were calculated at 0.6 eV or less, with 1.5 eV or more for holes, were 0.5 eV too low on average. About a fifth of the library was added after this comparison: most of its magnets, ordered alloys and semimetals, every crystal of over 24 atoms, and those with Pr, Nd or a noble gas. Eleven electron barriers with those metals, seven of them Cr's, were then 0.77 eV off, or 0.43 without Cr on BN, which was 2.2 eV too low. Three more were stopped unfinished.", "properties": {"electron barrier": {"bar": "missed, with an error in a change of substrate of 0.63 eV, against a bar of 0.40 and 1.31 for predicting no change", "least_change_taken_as_resolved": "0.65 eV"}, "hole barrier": {"bar": "missed, with an error in a change of substrate of 0.80 eV, against a bar of 0.40 and 1.71 for predicting no change", "least_change_taken_as_resolved": "0.8 eV"}}, "failed": {"a barrier's change between two metals on one substrate": "an error of 0.44 eV, against a bar of 0.40 and 0.38 for predicting no change", "work of separation": "an error in a change of 1.04 J/m², against a bar of 0.45 and 0.54 for predicting no change"}}, "known_limit": "Against measurements of liquid metals on crystals with a gap, this method's works of separation did worse than predicting no change. They are those of ideal, clean faces, and can be many times the measured ones, above all on diamond, SiC and nitrides.", "warnings": ["Only those faces of La₂SiO₅ that have small cells were tried, so it may have one of lower energy.", "Nothing tests how far the two crystals would react in time, or whether this interface could be grown. Other faces, endings or oxygen contents can give very different values."], "substrate": {"formula": "La2SiO5", "space_group": "P2_1/c", "lattice_lengths_A": [9.279, 7.502, 7.012], "face": "(010)", "cells_in_the_ending": 1, "outer_planes_before_relaxing": "O, La₂O₂ at 0.8 Å, SiO at 1.3 Å, O at 1.6 Å", "on_the_relaxed_bare_face": "each element's outermost atom lies at a depth of 0.0 Å for O, 0.9 Å for La and 1.2 Å for Si", "hse06_gap_eV": 6.24, "r2scan_rvv10_gap_without_spin_orbit_coupling_eV": 5.07, "spin_orbit_coupling_included": true, "bare_ionisation_energy_eV": 6.88, "bare_electron_affinity_eV": 0.64}, "film": {"formula": "AuSn", "space_group": "P6_3/mmc", "lattice_lengths_A": [4.334, 4.334, 5.586], "face": "(10-10)", "cells_in_the_ending": 1, "outer_planes_before_relaxing": "Sn, Au₂ at 1.3 Å, Sn at 2.5 Å", "on_the_relaxed_bare_face": "each element's outermost atom lies at a depth of 0.0 Å for Sn and 1.1 Å for Au", "note": "The lattice lengths are the unstrained crystal's, and the bare levels the strained film's.", "bare_work_function_eV": 4.36}, "fit": "5 cells of AuSn(10-10) on 2 of La₂SiO₅(010), with [1-213] along [001], in 123.3 Å² and 240 atoms; the film is strained by +2.9% and −1.0% in the plane and −1.2% along its normal", "values": {"electron_barrier_eV": 2.48, "hole_barrier_eV": 3.77, "work_of_separation_J_per_m2": 0.67, "shortest_distance_across_A": 2.14, "interface_dipole_eV": 1.25}, "standard_errors": {}, "definitions": {"electron_barrier_eV": "The substrate's conduction edge less the Fermi level.", "hole_barrier_eV": "The Fermi level less the substrate's valence edge.", "work_of_separation_J_per_m2": "The energy to part the interface into two relaxed slabs, with the film still strained.", "shortest_distance_across_A": "The shortest distance between an atom of the substrate and one of the film.", "interface_dipole_eV": "How far joining raises the film's levels against the substrate's, from where a common vacuum level puts them."}, "search": ["the learned potential PET-MAD, with D3's dispersion, relaxed 32 placings, and has a work of separation of 0.77 J/m² for this one", "La₂SiO₅ ends, before relaxing and in one cell of its face, in O, La₂O₂ at 0.8 Å, SiO at 1.3 Å, O at 1.6 Å", "AuSn ends, before relaxing and in one cell of its face, in Sn, Au₂ at 1.3 Å, Sn at 2.5 Å"], "other_endings": [], "bonding": "shortest distance across 2.14 Å (Sn–O, the film's atom first); contacts within 1.17 times their covalent radii and 0.7 Å of both atoms' shortest: Sn–O 3.2 per nm² at 2.14–2.26 Å, Au–La 4.9 per nm² at 3.27–3.88 Å, Sn–La 1.6 per nm² at 3.52–3.90 Å", "structure": {"cell_A": [[7.012, 0.0, 0.0], [1.088, 17.588, 0.0], [0.0, 0.0, 46.08]], "symbols": "O La O O La Si O O O O Si La O O La O O La O O La Si O O O O Si La O O La O O La O O La Si O O O O Si La O O La O O La O O La Si O O O O Si La O O La O O La O O La Si O O O O Si La O O La O O La O O La Si O O O O Si La O O La O O La O O La Si O O O O Si La O O La O O La O O La Si O O O O Si La O O La O O La O O La Si O O O O Si La O O La O O La O O La Si O O O O Si La O O La O Sn Au Au Sn Sn Au Au Sn Sn Au Au Sn Sn Au Au Sn Sn Au Au Sn Sn Au Au Sn Sn Au Au Sn Sn Au Au Sn Sn Au Au Sn Sn Au Au Sn Sn Au Au Sn Sn Au Au Sn Sn Au Au Sn Sn Au Au Sn Sn Au Au Sn Sn Au Au Sn Sn Au Au Sn Sn Au Au Sn Sn Au Au Sn Sn Au Au Sn", "substrate_atoms": 160, "positions_from_the_learned_potential_A": [[6.73, 3.74, 6.53], [0.92, 5.48, 7.58], [6.83, 1.08, 7.32], [1.03, 7.81, 7.33], [5.91, 8.63, 7.38], [6.63, 2.65, 7.69], [5.76, 6.3, 7.77], [3.27, 5.42, 8.12], [0.81, 3.13, 8.75], [5.29, 2.62, 8.69], [4.55, 6.11, 8.84], [5.16, 0.14, 9.01], [2.8, 0.94, 9.14], [4.35, 7.7, 9.25], [3.1, 3.39, 9.53], [4.91, 5.21, 10.14], [1.33, 5.25, 10.17], [6.54, 3.4, 10.89], [0.95, 7.77, 11.03], [6.35, 1.0, 11.06], [1.57, 0.08, 11.08], [1.12, 6.2, 11.45], [1.72, 2.57, 11.51], [4.19, 3.19, 11.77], [6.88, 5.59, 12.31], [2.35, 6.22, 12.56], [2.91, 2.63, 12.61], [2.44, 8.69, 12.97], [4.71, 7.8, 12.98], [3.11, 1.05, 13.02], [4.55, 5.37, 13.18], [2.68, 3.58, 13.89], [6.18, 3.58, 13.92], [1.04, 5.37, 14.63], [6.62, 1.05, 14.79], [1.2, 7.8, 14.83], [5.95, 8.69, 14.85], [6.42, 2.63, 15.2], [5.85, 6.22, 15.25], [3.38, 5.59, 15.5], [0.67, 3.2, 16.06], [5.21, 2.58, 16.31], [4.64, 6.17, 16.37], [5.11, 0.1, 16.72], [2.85, 0.99, 16.73], [4.44, 7.74, 16.77], [3.01, 3.42, 16.94], [4.88, 5.21, 17.64], [1.37, 5.21, 17.68], [6.52, 3.42, 18.38], [0.94, 7.74, 18.54], [6.35, 0.99, 18.58], [1.61, 0.1, 18.6], [1.13, 6.17, 18.95], [1.7, 2.58, 19.0], [4.18, 3.2, 19.25], [6.87, 5.62, 19.8], [2.34, 6.22, 20.06], [2.92, 2.6, 20.1], [2.49, 8.72, 20.5], [4.72, 7.79, 20.51], [3.1, 1.03, 20.52], [4.54, 5.37, 20.63], [2.67, 3.53, 21.38], [6.21, 3.5, 21.27], [1.01, 5.37, 22.04], [6.7, 1.04, 22.34], [1.3, 7.85, 22.44], [5.97, 8.61, 22.47], [6.41, 2.65, 22.63], [5.83, 6.14, 22.7], [3.32, 5.55, 22.92], [0.63, 3.36, 23.43], [5.07, 2.49, 23.54], [4.6, 6.07, 23.8], [5.05, 0.2, 24.24], [2.9, 0.98, 24.15], [4.42, 7.63, 24.2], [2.9, 3.26, 24.11], [4.81, 4.93, 24.91], [3.77, 12.53, 6.53], [4.97, 14.27, 7.58], [3.87, 9.87, 7.32], [5.08, 16.6, 7.33], [2.95, 17.43, 7.38], [3.67, 11.44, 7.69], [2.8, 15.09, 7.77], [7.32, 14.22, 8.12], [4.86, 11.93, 8.75], [2.33, 11.42, 8.69], [1.59, 14.9, 8.84], [2.2, 8.94, 9.01], [6.85, 9.73, 9.14], [1.39, 16.5, 9.25], [7.15, 12.19, 9.53], [1.95, 14.01, 10.14], [5.38, 14.05, 10.17], [3.57, 12.19, 10.89], [5.0, 16.56, 11.03], [3.38, 9.79, 11.06], [5.62, 8.87, 11.08], [5.17, 15.0, 11.45], [5.77, 11.36, 11.51], [1.23, 11.99, 11.77], [3.92, 14.38, 12.31], [6.4, 15.01, 12.56], [6.96, 11.42, 12.61], [6.49, 17.49, 12.97], [1.75, 16.59, 12.98], [7.16, 9.84, 13.02], [1.58, 14.17, 13.18], [6.73, 12.38, 13.89], [3.22, 12.38, 13.92], [5.09, 14.17, 14.63], [3.66, 9.84, 14.79], [5.25, 16.59, 14.83], [2.99, 17.49, 14.85], [3.46, 11.42, 15.2], [2.89, 15.01, 15.25], [7.42, 14.38, 15.5], [4.72, 12.0, 16.06], [2.25, 11.37, 16.31], [1.68, 14.96, 16.37], [2.15, 8.9, 16.72], [6.9, 9.79, 16.73], [1.48, 16.54, 16.77], [7.06, 12.22, 16.94], [1.92, 14.01, 17.64], [5.42, 14.01, 17.68], [3.55, 12.22, 18.38], [4.99, 16.54, 18.54], [3.39, 9.79, 18.58], [5.66, 8.9, 18.6], [5.18, 14.96, 18.95], [5.75, 11.37, 19.0], [1.22, 12.0, 19.25], [3.9, 14.41, 19.79], [6.38, 15.01, 20.07], [6.97, 11.4, 20.11], [6.51, 17.53, 20.5], [1.71, 16.58, 20.47], [7.16, 9.84, 20.55], [1.57, 14.19, 20.61], [6.77, 12.37, 21.38], [3.24, 12.37, 21.41], [5.03, 14.19, 22.04], [3.86, 9.87, 22.3], [5.3, 16.62, 22.42], [2.96, 17.49, 22.42], [3.56, 11.44, 22.7], [2.8, 15.05, 22.68], [7.3, 14.39, 23.02], [4.83, 12.15, 23.46], [2.27, 11.22, 23.67], [1.62, 14.92, 23.81], [2.36, 8.87, 24.25], [7.0, 9.74, 24.36], [1.37, 16.44, 24.37], [7.19, 12.12, 24.13], [1.96, 13.76, 24.87], [5.77, 6.37, 39.55], [3.37, 7.22, 38.42], [5.57, 9.03, 38.42], [5.39, 11.64, 37.35], [4.46, 8.14, 35.94], [4.65, 5.5, 34.82], [6.86, 7.26, 34.82], [6.68, 9.9, 33.6], [5.76, 6.38, 32.33], [3.37, 7.25, 31.16], [5.56, 9.06, 31.15], [5.31, 11.65, 29.85], [4.36, 8.37, 28.69], [4.44, 5.78, 27.91], [6.78, 7.18, 27.62], [6.47, 9.65, 26.42], [3.18, 9.88, 39.55], [0.79, 10.74, 38.42], [2.99, 12.54, 38.42], [2.81, 15.16, 37.35], [1.88, 11.66, 35.94], [2.06, 9.02, 34.82], [4.28, 10.78, 34.82], [4.09, 13.41, 33.6], [3.17, 9.9, 32.33], [0.74, 10.82, 31.11], [2.97, 12.52, 31.13], [2.85, 15.21, 29.99], [1.91, 11.62, 28.61], [1.96, 8.97, 27.48], [4.05, 10.8, 27.06], [3.85, 13.41, 26.09], [7.6, 13.4, 39.55], [5.21, 14.26, 38.42], [7.41, 16.06, 38.42], [6.14, 1.09, 37.35], [6.3, 15.17, 35.94], [6.49, 12.54, 34.82], [1.69, 14.3, 34.82], [1.5, 16.93, 33.6], [7.59, 13.42, 32.33], [5.21, 14.28, 31.19], [7.38, 16.08, 31.05], [6.19, 1.16, 29.88], [6.18, 14.88, 28.64], [6.51, 12.29, 27.34], [1.65, 14.23, 27.74], [1.7, 16.84, 26.57], [5.02, 16.92, 39.55], [1.54, 0.19, 38.42], [3.74, 1.99, 38.42], [3.56, 4.61, 37.35], [2.62, 1.1, 35.94], [3.9, 16.06, 34.82], [5.03, 0.23, 34.82], [4.84, 2.86, 33.6], [5.01, 16.93, 32.33], [1.52, 0.24, 31.07], [3.77, 1.91, 31.17], [3.46, 4.51, 30.11], [2.78, 1.02, 28.55], [4.13, 15.94, 27.19], [5.2, 0.04, 27.57], [5.19, 3.48, 26.5], [1.34, 2.85, 39.55], [5.96, 3.71, 38.42], [1.15, 5.51, 38.42], [0.97, 8.13, 37.35], [7.05, 4.62, 35.94], [0.23, 1.99, 34.82], [2.44, 3.74, 34.82], [2.25, 6.38, 33.6], [1.33, 2.86, 32.33], [5.95, 3.74, 31.11], [1.11, 5.51, 31.19], [0.97, 8.16, 30.05], [7.18, 4.6, 28.61], [0.38, 1.95, 27.12], [2.59, 3.59, 27.48], [2.05, 6.16, 26.45]], "relaxed_positions_A": [[6.73, 3.74, 6.53], [0.92, 5.48, 7.58], [6.83, 1.08, 7.32], [1.03, 7.81, 7.33], [5.91, 8.63, 7.38], [6.63, 2.65, 7.69], [5.76, 6.3, 7.77], [3.27, 5.42, 8.12], [0.81, 3.13, 8.75], [5.29, 2.62, 8.69], [4.55, 6.11, 8.84], [5.16, 0.14, 9.01], [2.8, 0.94, 9.14], [4.35, 7.7, 9.25], [3.1, 3.39, 9.53], [4.91, 5.21, 10.14], [1.33, 5.25, 10.17], [6.54, 3.4, 10.89], [0.95, 7.77, 11.03], [6.35, 1.0, 11.06], [1.57, 0.08, 11.08], [1.12, 6.2, 11.45], [1.72, 2.57, 11.51], [4.19, 3.19, 11.77], [6.88, 5.59, 12.31], [2.35, 6.22, 12.56], [2.91, 2.63, 12.61], [2.44, 8.69, 12.97], [4.71, 7.8, 12.98], [3.11, 1.05, 13.02], [4.55, 5.37, 13.18], [2.68, 3.58, 13.89], [6.18, 3.58, 13.92], [1.04, 5.37, 14.63], [6.62, 1.05, 14.79], [1.2, 7.8, 14.83], [5.95, 8.69, 14.85], [6.42, 2.63, 15.2], [5.85, 6.22, 15.25], [3.38, 5.59, 15.5], [0.67, 3.2, 16.06], [5.21, 2.58, 16.31], [4.64, 6.17, 16.37], [5.11, 0.1, 16.72], [2.85, 0.99, 16.73], [4.44, 7.74, 16.77], [3.01, 3.42, 16.94], [4.88, 5.21, 17.64], [1.37, 5.21, 17.68], [6.52, 3.42, 18.38], [0.94, 7.74, 18.54], [6.35, 0.99, 18.58], [1.61, 0.1, 18.6], [1.13, 6.17, 18.95], [1.7, 2.58, 19.0], [4.18, 3.2, 19.25], [6.87, 5.61, 19.8], [2.34, 6.23, 20.06], [2.92, 2.6, 20.11], [2.49, 8.72, 20.51], [4.72, 7.79, 20.5], [3.1, 1.03, 20.53], [4.53, 5.35, 20.66], [2.68, 3.54, 21.39], [6.22, 3.5, 21.26], [1.0, 5.35, 22.01], [6.71, 1.04, 22.32], [1.29, 7.85, 22.45], [5.98, 8.59, 22.48], [6.42, 2.65, 22.62], [5.83, 6.12, 22.72], [3.31, 5.55, 22.93], [0.63, 3.37, 23.43], [5.07, 2.5, 23.52], [4.59, 6.07, 23.83], [5.0, 0.2, 24.25], [2.88, 1.0, 24.13], [4.4, 7.64, 24.21], [2.91, 3.27, 24.12], [4.77, 4.95, 24.97], [3.77, 12.53, 6.53], [4.97, 14.27, 7.58], [3.87, 9.87, 7.32], [5.08, 16.6, 7.33], [2.95, 17.43, 7.38], [3.67, 11.44, 7.69], [2.8, 15.09, 7.77], [7.32, 14.22, 8.12], [4.86, 11.93, 8.75], [2.33, 11.42, 8.69], [1.59, 14.9, 8.84], [2.2, 8.94, 9.01], [6.85, 9.73, 9.14], [1.39, 16.5, 9.25], [7.15, 12.19, 9.53], [1.95, 14.01, 10.14], [5.38, 14.05, 10.17], [3.57, 12.19, 10.89], [5.0, 16.56, 11.03], [3.38, 9.79, 11.06], [5.62, 8.87, 11.08], [5.17, 15.0, 11.45], [5.77, 11.36, 11.51], [1.23, 11.99, 11.77], [3.92, 14.38, 12.31], [6.4, 15.01, 12.56], [6.96, 11.42, 12.61], [6.49, 17.49, 12.97], [1.75, 16.59, 12.98], [7.16, 9.84, 13.02], [1.58, 14.17, 13.18], [6.73, 12.38, 13.89], [3.22, 12.38, 13.92], [5.09, 14.17, 14.63], [3.66, 9.84, 14.79], [5.25, 16.59, 14.83], [2.99, 17.49, 14.85], [3.46, 11.42, 15.2], [2.89, 15.01, 15.25], [7.42, 14.38, 15.5], [4.72, 12.0, 16.06], [2.25, 11.37, 16.31], [1.68, 14.96, 16.37], [2.15, 8.9, 16.72], [6.9, 9.79, 16.73], [1.48, 16.54, 16.77], [7.06, 12.22, 16.94], [1.92, 14.01, 17.64], [5.42, 14.01, 17.68], [3.55, 12.22, 18.38], [4.99, 16.54, 18.54], [3.39, 9.79, 18.58], [5.66, 8.9, 18.6], [5.18, 14.96, 18.95], [5.75, 11.37, 19.0], [1.22, 12.0, 19.25], [3.9, 14.4, 19.79], [6.37, 15.01, 20.07], [6.97, 11.39, 20.12], [6.51, 17.53, 20.5], [1.71, 16.58, 20.46], [7.16, 9.83, 20.55], [1.56, 14.18, 20.62], [6.78, 12.36, 21.39], [3.24, 12.36, 21.36], [5.02, 14.18, 22.03], [3.87, 9.87, 22.29], [5.28, 16.61, 22.43], [2.95, 17.47, 22.42], [3.55, 11.44, 22.66], [2.79, 15.04, 22.7], [7.3, 14.4, 23.0], [4.79, 12.16, 23.45], [2.24, 11.21, 23.62], [1.6, 14.92, 23.82], [2.36, 8.88, 24.25], [6.98, 9.75, 24.38], [1.36, 16.43, 24.4], [7.17, 12.11, 24.11], [1.9, 13.75, 24.89], [5.79, 6.33, 39.59], [3.4, 7.18, 38.47], [5.6, 8.99, 38.47], [5.42, 11.6, 37.4], [4.49, 8.1, 35.99], [4.68, 5.46, 34.87], [6.89, 7.22, 34.86], [6.7, 9.86, 33.65], [5.78, 6.34, 32.38], [3.41, 7.19, 31.22], [5.57, 9.02, 31.18], [5.32, 11.64, 29.86], [4.32, 8.27, 28.73], [4.52, 5.69, 27.92], [6.78, 7.24, 27.72], [6.43, 9.66, 26.45], [3.2, 9.84, 39.59], [0.81, 10.7, 38.47], [3.01, 12.5, 38.47], [2.83, 15.12, 37.4], [1.9, 11.62, 35.99], [2.09, 8.98, 34.87], [4.3, 10.74, 34.86], [4.11, 13.38, 33.65], [3.19, 9.86, 32.38], [0.76, 10.78, 31.14], [2.99, 12.5, 31.17], [2.96, 15.18, 29.94], [1.87, 11.67, 28.64], [1.97, 9.02, 27.5], [4.05, 10.86, 27.14], [3.73, 13.44, 26.15], [7.63, 13.36, 39.59], [5.24, 14.22, 38.47], [7.44, 16.02, 38.47], [6.17, 1.05, 37.4], [6.33, 15.13, 35.99], [6.52, 12.5, 34.87], [1.72, 14.26, 34.86], [1.53, 16.89, 33.65], [7.62, 13.38, 32.38], [5.25, 14.21, 31.26], [7.42, 16.04, 31.09], [6.22, 1.11, 29.95], [6.13, 14.96, 28.7], [6.49, 12.31, 27.37], [1.56, 14.31, 27.79], [1.78, 16.84, 26.58], [5.04, 16.88, 39.59], [1.56, 0.15, 38.47], [3.76, 1.95, 38.47], [3.58, 4.57, 37.4], [2.65, 1.06, 35.99], [3.93, 16.02, 34.87], [5.05, 0.19, 34.86], [4.86, 2.82, 33.65], [5.03, 16.89, 32.38], [1.58, 0.18, 31.08], [3.79, 1.88, 31.21], [3.48, 4.48, 30.15], [2.85, 1.03, 28.58], [4.27, 15.97, 26.97], [5.26, 0.12, 27.54], [5.23, 3.42, 26.51], [1.37, 2.81, 39.59], [5.99, 3.67, 38.47], [1.17, 5.47, 38.47], [0.99, 8.09, 37.4], [7.08, 4.58, 35.99], [0.25, 1.95, 34.87], [2.46, 3.71, 34.86], [2.28, 6.34, 33.65], [1.36, 2.82, 32.38], [5.97, 3.7, 31.18], [1.12, 5.49, 31.22], [1.02, 8.12, 30.08], [7.16, 4.63, 28.66], [0.42, 1.94, 27.38], [2.6, 3.64, 27.52], [2.06, 6.22, 26.53]], "largest_force_eV_per_A": 0.059}, "run_times": ["structure search with the learned potential PET-MAD and D3 (240 atoms): 707 s on 16 vCPUs (AMD EPYC).", "r²SCAN+rVV10 potentials and edges of a bulk crystal in our DFT code (32 atoms): 19 s on 16 vCPUs (Intel Xeon).", "HSE06 band edges of a bulk crystal in our DFT code (32 atoms): 12 s on 60 vCPUs (AMD EPYC).", "r²SCAN+rVV10 relaxation of a slab in our DFT code, 3 runs (80 to 240 atoms): 112 to 1,393 s each on 16 vCPUs (AMD EPYC).", "r²SCAN+rVV10 single point of a slab in our DFT code (240 atoms): 705 s on 60 vCPUs (Intel Xeon).", "r²SCAN+rVV10 single point of a slab in our DFT code, 2 runs (80 to 160 atoms): 109 to 306 s each on 16 vCPUs (AMD EPYC)."]}